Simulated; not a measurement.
{"property": "local vibrational modes of a defect", "host": "Hf₀.₅Zr₀.₅O₂ in hafnia's polar orthorhombic form, with Hf and Zr in alternate (001) planes", "formula": "HfZrO4", "defect": "C on a site of O paired with Ti on a site of Hf", "symbol": "C_O–Ti_Hf", "charge": "-2", "space_group_of_the_host": "Pc", "series": ["Local modes of C on a site of O paired with another defect, in Hf₀.₅Zr₀.₅O₂ in hafnia's polar orthorhombic form, with Hf and Zr in alternate (001) planes", "Local modes of C_O–Ti_Hf in Hf₀.₅Zr₀.₅O₂ in hafnia's polar orthorhombic form, with Hf and Zr in alternate (001) planes, by charge", "Local modes of C_O–Ti_Hf(-2) across hosts"], "method": "Every value is calculated by DFT, and not measured, in the plane-wave PAW program VASP 6.6.1, and is in the meta-GGA r²SCAN unless it's under another method's name. The cell has 96 sites, on the lattice of r²SCAN in our DFT code, with one mean-value k-point, a cutoff of 500 eV and the PAW files C_GW_new, Hf_sv_GW, O_GW_new, Ti_sv_GW and Zr_sv_GW. Its charge has a uniform background, and its forces no correction for that. Each run began with a rough one in PBEsol, from neutral atoms, whose mismatch in charge can set off a BRMIX warning there. The form and spin that it starts from were the lowest at this charge in HSE06, in a search of many sites, shapes and spins in our DFT code, on an earlier build, in which this charge is stable for some Fermi levels. That leaves out states whose carrier spreads into the host's bands. Such a search misses a lower form in about 4% of cases. r²SCAN relaxed that start, and moved the light atom (C#1) by ±0.02 Å along three axes. The other force constants began as the perfect supercell's in r²SCAN, with guessed springs for new bonds. Those that a local mode needs were then calculated, by further moves along it, until at least 95% of it lay along calculated moves. That analysis is by our own code. To compare methods, the screened hybrid HSE06 and the GGAs PBEsol and RPBE were each set to relax the defect in that cell, and to move it there along the highest of those modes, up to three (only the highest of a degenerate set), allowing for a small change in their shape. All keep that one lattice. Each method's own would change its values. There is no dispersion term, spin–orbit coupling, temperature or zero-point expansion of the lattice.", "lab_check": "For modes of heavier atoms, r²SCAN passed a check against 45 measured lines in semiconductors, with none in an oxide. It found no mode for one. Its harmonic values of the rest were 2.0% off on average and 9% at worst, and its changes between defects in one host were 8% off, with the right sign in 269 of the 270 that were over 3%. HSE06 was about 2% off, and PBEsol and RPBE 3 to 4% too low. Over both H and heavier atoms, 45 isotope shifts were 4.6% off. Most of the measured lines were read in abstracts, reviews and tables, and no mode in a gap of the host's bands was among them.", "known_error": "In 95 defects in oxides, nitrides and other crystals with wide gaps, a cell of about twice this size changed local modes by 0.5% on average and 2.6% at most, but for one that relaxed otherwise. A 2×2×2 k-mesh changed those of about 120 defects by 0.2% on average and 3% at most. Harder PAW files at 950 eV changed 115 defects' modes by 0.5% on average and 7% at most. Moving every atom changed three defects' by at most 0.2%. A mode near a band's edge can count as local in one cell and not in another, and one can be missed if it's weakly localised, above all in a gap, or if it lies mostly on a displaced neighbour. Under 1,000 cm⁻¹ HSE06's values, which come from its forces, are now and then rough. ", "definitions": "A local mode here lies outside the perfect crystal's phonon bands (over 1% above their top, or in a gap and 2.5% clear of them), and has at least 30% of its kinetic energy on the light atoms and their neighbours. The defect's other atoms may have modes of their own, which are given apart, and only where they were calculated and lie over 2% above the bands. The point group is that of the atoms within about 3 Å of the defect, to 0.05 Å. Modes that it makes degenerate are given as one, at their mean, since the cell's shape and its k-points can split them, and can lower the point group too. Wavenumbers are harmonic unless they're called anharmonic, and are for each element's commonest isotope. Whether a mode shows in infrared absorption or Raman scattering isn't calculated. A light atom's force constants and own wavenumbers are with every other atom held, along its three principal axes, and aren't lines of a spectrum. Its quartiles are those of the wavenumbers among which its kinetic energy along that axis is shared once all atoms move. Inside the host's bands these are rough, since they rest mostly on the perfect crystal's force constants, and are no sharp lines. A small v is a vacancy.", "structure_in_r²SCAN": {"shape": "One C lies on a 4-fold site of O, with 1 Ti at 1.88 Å, 2 Zr at 2.16 to 2.21 Å, 1 Hf at 2.21 Å and 6 O at 2.60 to 2.78 Å. One Ti lies on a 7-fold site of Hf, with 1 C at 1.88 Å and 6 O at 2.03 to 2.37 Å. Those two atoms are 1.88 Å apart.", "point_group": "C1", "atoms_Å": {"C#1": "0.000 0.000 0.000", "Ti#2": "1.296 0.817 -1.082", "Zr#3": "1.013 -1.406 1.290", "Zr#4": "-1.575 0.858 1.294", "Hf#5": "-1.222 -1.397 -1.207", "O#6": "-0.258 -0.159 -2.587", "O#7": "-0.746 -2.493 0.585", "O#8": "-0.223 -0.096 2.662", "O#9": "2.641 -0.440 0.057"}, "largest_force_left_eV/Å": 0.009}, "electrons_in_r²SCAN": {"net_spin_μB": 0, "least_gap_within_one_spin_at_the_k_point_eV": 2.79, "energies_of_other_net_spins_above_it_unrelaxed_eV": {"2 μB": 2.45}}, "top_of_the_host's_phonon_bands_in_r²SCAN": "784 cm⁻¹, from the force constants of a perfect cell of 144 sites. Those lack the long-range field of the longest longitudinal optical waves, which may lie higher, or in a gap. Without that field a gap among the optical bands can also close, and a mode in it then isn't listed.", "local_modes": [{"r²SCAN_wavenumber_cm⁻¹": 874, "degeneracy": 1, "lies": "12% above the host's phonon bands", "motion": "It mainly stretches Ti#2–C#1.", "shares_of_its_kinetic_energy": {"C#1": 0.79, "Ti#2": 0.07, "O#7": 0.03}, "moves_for_a_longest_of_1": {"C#1": "-0.70 -0.38 0.60", "Ti#2": "0.10 0.06 -0.09", "O#6": "-0.06 -0.02 -0.04", "O#7": "0.05 0.14 -0.04", "O#8": "-0.03 0.01 -0.11", "O#9": "0.05 -0.04 0.04"}, "changes_of_bonds_with_those_moves": {"C#1–Ti#2": 1.14, "C#1–Zr#3": -0.28, "C#1–Zr#4": -0.71, "C#1–Hf#5": -0.31, "C#1–O#6": 0.55, "C#1–O#7": -0.84, "C#1–O#8": -0.78, "C#1–O#9": 0.67}, "isotopes_in_r²SCAN": [{"change": "¹³C in place of ¹²C at C#1", "wavenumber_cm⁻¹": 848, "shift_cm⁻¹": -26.8}, {"change": "⁴⁶Ti in place of ⁴⁸Ti at Ti#2", "wavenumber_cm⁻¹": 876, "shift_cm⁻¹": 1.3}], "by_method_cm⁻¹": {"r²SCAN": 874, "HSE06": 898, "PBEsol": 845, "RPBE": 859}, "methods'_range_as_%_of_their_mean": 6.1}], "light_atoms_in_r²SCAN": [{"atom": "C#1", "neighbours_Å": {"Ti#2": 1.876, "Zr#3": 2.161, "Zr#4": 2.212, "Hf#5": 2.214, "O#6": 2.605, "O#7": 2.667, "O#8": 2.673, "O#9": 2.678}, "principal_axes": [{"axis": "-0.71 -0.37 0.60", "force_constant_eV/Å²": 28.7, "own_wavenumber_cm⁻¹": 807, "quartiles_cm⁻¹": [870, 870, 870]}, {"axis": "-0.64 -0.02 -0.76", "force_constant_eV/Å²": 18.0, "own_wavenumber_cm⁻¹": 639, "quartiles_cm⁻¹": [550, 690, 730]}, {"axis": "-0.29 0.93 0.23", "force_constant_eV/Å²": 15.1, "own_wavenumber_cm⁻¹": 584, "quartiles_cm⁻¹": [500, 590, 690]}]}], "bonds_by_method_Å": {"C#1–Ti#2": {"r²SCAN": 1.876, "HSE06": 1.855, "PBEsol": 1.886, "RPBE": 1.884}}, "host_crystal": {"primitive_cell_Å": ["0.0000 5.0511 0.0000", "-0.0077 0.0000 5.0781", "5.2654 0.0000 -0.0080"], "supercell_matrices": {"96 sites": [[0, 0, 2], [1, 2, 0], [-2, 0, 1]]}}, "run_times": ["r²SCAN relaxation, force constants and local modes, in VASP, in the small cell (96 atoms): 3,336 s on 16 vCPUs (Intel Xeon).", "HSE06 relaxation and displacements, in VASP, in the small cell (96 atoms): 14,803 s on 32 vCPUs (AMD EPYC).", "PBEsol relaxation and displacements, in VASP, in the small cell (96 atoms): 629 s on 16 vCPUs (AMD EPYC).", "RPBE relaxation and displacements, in VASP, in the small cell (96 atoms): 1,189 s on 16 vCPUs (Intel Xeon).", "r²SCAN single point at another spin, in VASP, in the small cell (96 atoms): 672 s on 16 vCPUs (AMD EPYC)."]}